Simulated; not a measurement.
{"formula": "Fr2RbAsCl6", "space_group": "Fm-3m", "property": "effective masses", "method": {"name": "r²SCAN+rVV10 without spin–orbit coupling or phonons, as the bare bands' conductivity masses, averaged over each edge's carriers at 300 K", "program": "The DFT code and BoltzTraP2 26.3.1", "known_error": "In our tests against HSE06 with spin–orbit coupling, r²SCAN's mean masses were 8% off for the electrons of 12 semiconductors and 13% off for the holes of nine, which were mostly too light."}, "notes": ["The distance to the next band is the least at one k-point, among the states within 0.1 eV of the edge.", "Spin–orbit coupling on its heavy atoms can change the masses markedly.", "The remaining notes are on the crystal's structure and ground state.", "Nearly all the compounds of Fr from which the hull is built are copies of like elements' compounds, so a missing competing phase is likelier than usual.", "The gap of a halide in r²SCAN+rVV10 is typically 25 to 35% too narrow, by our tests."], "structure": {"cell": {"a": 11.063}, "sites": [["Fr", "8c", 0.25, 0.25, 0.25], ["Rb", "4a", 0, 0, 0], ["As", "4b", 0.5, 0.5, 0.5], ["Cl", "24e", 0.2751, 0, 0]], "relaxed_in": "r²SCAN+rVV10", "starting_structure": "a guess, made by putting other elements into another crystal's structure, with its cell estimated from like compounds, by learned potentials and a fit to DFT's volumes"}, "values": {"electron_mass_mₑ": 0.8, "electron_density_of_states_mass_mₑ": 1.8, "effective_density_of_conduction_states_at_300_K_per_cm3": 6.2e+19, "conduction_bottom_at": "L", "distance_to_the_next_conduction_band_eV": 0.35, "hole_mass_mₑ": 1.6, "hole_density_of_states_mass_mₑ": 3.6, "effective_density_of_valence_states_at_300_K_per_cm3": 1.7e+20, "valence_top_at": "L", "distance_to_the_next_valence_band_eV": 1.04}, "ground_state": {"method": "r²SCAN+rVV10", "program": "dft", "energy_above_hull_meV_per_atom": 39, "magnetic_order": "none"}, "run_times": {"this_property": ["r²SCAN+rVV10 single point with band energies (10 atoms, 3×3×3 k-mesh, bands at 16 k-points): 27 s on 4 vCPUs (Intel Xeon).", "r²SCAN+rVV10 single point with band energies, 4 runs (10 atoms, 3×3×3 k-mesh): from 14 s (bands at 84 k-points) to 47 s (bands at 320 k-points) on 16 vCPUs (Intel Xeon), summing to 1.9 min.", "BoltzTraP2, band interpolation and Boltzmann transport (10 atoms, 4 bands, 212 irreducible k-points): 4 s on 4 vCPUs (Intel Xeon).", "Together these used 33 vCPU-minutes."]}}